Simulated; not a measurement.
{"property": "how strain changes a point defect's energies", "host": "hexagonal La2O3", "formula": "La2O3", "defect": "Ge on a site of La paired with N on a site of O", "symbol": "Ge_La–N_O", "method": "Plane-wave PAW DFT, in a supercell of 120 sites with one k-point away from Γ, Gaussian smearing of 0.01 eV and no symmetry, at 0 K and without vibrations, dispersion or spin–orbit coupling. Each charge starts from its own lowest site, structure and spin, which a search of many sites, rebonded shapes and random moves had found in r²SCAN and HSE06, without strain and with an older build. HSE06 relaxed the atoms to 0.005 eV/Å without strain, and to 0.01 at each strain of the series. DD-r²SCAN and r²SCAN each moved the atoms again, without strain. Each method has its own lattice and elastic constants, and its cutoff's middle is 510 eV in HSE06, 570 eV in DD-r²SCAN and 570 eV in r²SCAN. DD-r²SCAN is a dielectric-dependent global hybrid on r²SCAN, whose 22.5% of exact exchange is the inverse of r²SCAN's optical permittivity. Each relaxed cell was searched for lower electronic states, with an open shell's net spin held. A strained one starts from the unstrained structure and magnetic order, so another form may come lower under strain. Dipoles come from the stress less the perfect supercell's, averaged over the defect's own symmetry. Charged formation energies have Kumagai and Oba's correction, with r²SCAN's static permittivity and its slope in the strain. Their dipoles take the band edge's own slope, in place of the program's estimated offset.", "known_error": "Against measurements, and as a share of their mean size, HSE06 missed the volumes of 12 dopants in Si, Ge, GaAs and diamond by 20% on average, the pressure shifts of 16 levels in Si, Ge, GaAs and InP by 19%, and the traceless dipoles of 6 defects in Si and diamond by 26%, with every clear sign right. Most of those levels' shifts are largely the band's own. No other host was checked, and so no oxide or nitride.", "definitions": "Strain and stress are positive in tension. The conventional cell's a lies along x and its b in the plane of x and y, and tensors are listed as xx, yy, zz, yz, xz and xy. The elastic dipole is minus the formation energy's slope in the strain, with the atoms' chemical potentials fixed. The relaxation volume is that energy's slope in the pressure, where 1 Å³ is 6.24 meV/GPa. It's the crystal's change of volume at a fixed number of sites. An atom's listed neighbours are only its nearest, and may leave out bonds that are over about a tenth longer. A charged defect's values depend on where its electrons go, and have the Fermi level tied to the valence band's top unless they name the conduction band. Where a strain splits either edge, dipoles and slopes take its mean, while the series takes the highest valence state and the lowest conduction one. In this host two valleys of the valence band's top are nearly level, so its slope is a blend of theirs. Under biaxial strain the crystal is a film on the named plane with a free face, and under uniaxial stress a bar along the named direction with free sides, both by linear elasticity. Planes or directions that are alike in HSE06 are listed apart where another method tells them apart. They may be alike only by chance. Otherwise that method's state has less symmetry, or a slight distortion was averaged away in HSE06, and then which of them is singled out is arbitrary. Slopes are for the printed orientation under each equivalent plane or direction. The series takes at each sign the one that lowers the energy most, as if the defect could turn. Each charge is oriented and turned by itself, so the difference of two charges' printed slopes needn't be a level's. The values hold only for the printed form and its copies under the host's symmetry. Any form on an unlike site or along an unlike bond wasn't strained, though it can lie close in energy and have slopes of the other sign.", "notes": ["By the search it can also take the charge -4, -2, +5, +6 and +8, at which it wasn't strained.", "All the methods share a supercell and k-point that needn't have the host's symmetry. Where an unpaired electron has nearly equal orbitals to choose from, that can pick one or turn the dipole.", "In HSE06 the correction for the charge's images gives +4 Å³ of the relaxation volume of the charge +3, which is less sure for that."], "host_crystal": {"space_group": "P-3m1", "a_b_c_Å": {"HSE06": [3.919, 3.919, 6.139], "DD-r²SCAN": [3.923, 3.923, 6.111], "r²SCAN": [3.935, 3.935, 6.127]}, "volume_per_atom_Å3": {"HSE06": 16.33, "DD-r²SCAN": 16.29, "r²SCAN": 16.43}, "bulk_modulus_GPa": {"HSE06": 117, "DD-r²SCAN": 121, "r²SCAN": 116}, "elastic_constants_in_HSE06_GPa": {"C11": 215, "C12": 127, "C13": 83, "C14": 35, "C24": -35, "C33": 138, "C44": 63, "C56": 35, "C66": 44}, "band_gap_eV": {"HSE06": 5.28, "DD-r²SCAN": 6.05, "r²SCAN": 4.23}, "gap_under_pressure_meV_per_GPa": {"HSE06": 5.2, "DD-r²SCAN": 3.0, "r²SCAN": 1.8}, "dipole_to_add_per_unit_charge_for_the_conduction_band_in_HSE06_eV": [3.6, 3.6, -1.3, 0.0, 0.0, 0.0]}, "states": [{"charge": 3, "net_spin_μB": 1, "structure_in_HSE06": {"point_group_within_0.04_Å": "1", "in_words": "One Ge has 3 O at 1.75 to 1.77 Å and 1 N at 1.91 Å, and lies 0.61 Å from a site of La, which in the perfect crystal has 7 neighbours at a mean 2.53 Å. One N lies between the sites, with 1 O at 1.34 Å, 1 Ge at 1.91 Å, 1 La at 2.69 Å and 1 La at 2.87 Å. A site of O, which in the perfect crystal has 4 neighbours at a mean 2.38 Å, is empty, with 2 La at 2.48 to 2.49 Å, 1 Ge at 2.53 Å and 1 La at 2.76 Å from its middle. The host's other largest moves are O by 0.61 Å, O by 0.41 Å, O by 0.41 Å and O by 0.40 Å. The largest moments, in μB, are 0.55 on N and 0.30 on O.", "nearest_atoms_Å": ["Ge -1.11 0.79 0.29", "N -0.02 -0.41 -0.70", "O -0.73 -1.24 -1.48", "O -0.95 2.52 0.08", "O -2.63 -0.10 0.31", "O -0.66 0.65 2.00", "La 3.15 0.83 -0.35", "La 1.22 -2.77 -0.29", "La 1.17 -0.42 3.17", "La 1.21 -0.25 -3.29", "O 1.52 1.97 -1.85", "O -3.13 1.97 -1.95"]}, "Bader_charges_and_volumes_in_HSE06": "Ge +2.35 e and 8.8 Å³; N -0.56 e and 13.8 Å³; the perfect host's La +2.13 e and 18.6 Å³; the perfect host's O -1.42 e and 14.8 Å³", "elastic_dipole_eV": {"HSE06": [4.4, -3.2, 7.9, -2.4, -1.3, -2.0], "DD-r²SCAN": [2.4, -5.2, 7.0, -2.6, -1.4, -2.2], "r²SCAN": [0.9, -6.0, 8.4, -2.4, -1.3, -2.1]}, "relaxation_volume_Å3": {"HSE06": 6.9, "DD-r²SCAN": 5.3, "r²SCAN": 6.1}, "relaxation_volume_with_the_Fermi_level_at_the_conduction_band_Å3": {"HSE06": 9.4, "DD-r²SCAN": 6.7, "r²SCAN": 7.0}, "slopes_of_the_formation_energy": {"meV_per_%_of_biaxial_strain": {"(0 0 1)": {"HSE06": 83, "DD-r²SCAN": 117, "r²SCAN": 158}}, "meV_per_%_of_strain_under_uniaxial_stress": {"[1 0 0]": {"HSE06": -72, "DD-r²SCAN": -60, "r²SCAN": -45}, "[1 1 0]": {"HSE06": 76, "DD-r²SCAN": 84, "r²SCAN": 88}, "[0 1 0]": {"HSE06": 38, "DD-r²SCAN": 43, "r²SCAN": 48}}}}, {"charge": 2, "net_spin_μB": 0, "structure_in_HSE06": {"point_group_within_0.1_Å": "1", "in_words": "One Ge has 3 O at 1.78 to 1.80 Å and 1 N at 1.85 Å, and lies 0.50 Å from a site of La, which in the perfect crystal has 7 neighbours at a mean 2.53 Å. One N lies between the sites, with 1 O at 1.49 Å, 1 Ge at 1.85 Å and 2 La at 2.58 to 2.60 Å. A site of O, which in the perfect crystal has 4 neighbours at a mean 2.38 Å, is empty, with 1 Ge at 2.40 Å, 2 La at 2.42 to 2.48 Å and 1 La at 2.76 Å from its middle. The host's other largest moves are O by 0.66 Å, O by 0.48 Å, O by 0.41 Å and O by 0.34 Å.", "nearest_atoms_Å": ["Ge -1.07 0.72 0.28", "N 0.00 -0.38 -0.76", "O -0.79 -1.39 -1.52", "O -0.97 2.49 0.15", "O -2.66 -0.09 0.34", "O -0.70 0.64 2.04", "La 1.09 -2.66 -0.20", "La 3.09 0.88 -0.29", "La 1.07 -0.23 -3.12", "La 1.11 -0.38 3.24", "O 1.51 2.12 -1.75", "O -3.20 2.04 -1.87"]}, "Bader_charges_and_volumes_in_HSE06": "Ge +2.33 e and 8.9 Å³; N -0.99 e and 14.6 Å³", "elastic_dipole_eV": {"HSE06": [-1.2, -7.5, 3.9, -4.1, 0.0, -1.0], "DD-r²SCAN": [-3.3, -9.5, 3.0, -4.4, -0.3, -1.1], "r²SCAN": [-3.7, -9.5, 4.3, -4.1, -0.3, -1.1]}, "relaxation_volume_Å3": {"HSE06": 1.0, "DD-r²SCAN": -0.5, "r²SCAN": 0.5}, "relaxation_volume_with_the_Fermi_level_at_the_conduction_band_Å3": {"HSE06": 2.6, "DD-r²SCAN": 0.4, "r²SCAN": 1.1}, "slopes_of_the_formation_energy": {"meV_per_%_of_biaxial_strain": {"(0 0 1)": {"HSE06": 134, "DD-r²SCAN": 167, "r²SCAN": 188}}, "meV_per_%_of_strain_under_uniaxial_stress": {"[1 0 0]": {"HSE06": -67, "DD-r²SCAN": -54, "r²SCAN": -44}, "[1 1 0]": {"HSE06": 82, "DD-r²SCAN": 89, "r²SCAN": 89}, "[0 1 0]": {"HSE06": 53, "DD-r²SCAN": 61, "r²SCAN": 63}}}}, {"charge": 0, "net_spin_μB": 0, "structure_in_HSE06": {"point_group_within_0.1_Å": "m", "in_words": "One Ge has 1 N at 1.79 Å and 3 O at 1.80 to 1.85 Å, and lies 0.82 Å from a site of La, which in the perfect crystal has 7 neighbours at a mean 2.53 Å. One N has 1 Ge at 1.79 Å, 2 La at 2.48 Å and 1 La at 2.66 Å, and lies 0.43 Å from a site of O, which in the perfect crystal has 4 neighbours at a mean 2.38 Å. The host's other largest moves are O by 0.52 Å, O by 0.52 Å, O by 0.40 Å and O by 0.39 Å.", "nearest_atoms_Å": ["N 0.00 -0.89 0.12", "Ge 0.00 0.89 -0.12", "O 1.50 1.86 0.10", "O -1.50 1.86 0.10", "O 0.00 0.99 -1.97", "La 1.94 -2.33 0.69", "La -1.94 -2.33 0.69", "La 0.00 -1.34 -2.50", "O -2.32 -0.28 2.33", "O 0.00 3.61 2.28"]}, "Bader_charges_and_volumes_in_HSE06": "Ge +2.28 e and 9.4 Å³; N -1.72 e and 17.4 Å³", "elastic_dipole_eV": {"HSE06": [-5.7, -5.8, 3.5, 0.2, 0.0, 0.0], "DD-r²SCAN": [-7.4, -7.3, 2.6, 0.4, 0.0, 0.0], "r²SCAN": [-6.9, -6.7, 2.4, 0.3, 0.0, 0.0]}, "relaxation_volume_Å3": {"HSE06": 0.0, "DD-r²SCAN": -1.4, "r²SCAN": -1.3}, "slopes_of_the_formation_energy": {"meV_per_%_of_biaxial_strain": {"(0 0 1)": {"HSE06": 158, "DD-r²SCAN": 181, "r²SCAN": 168}}, "meV_per_%_of_strain_under_uniaxial_stress": {"[1 0 0]": {"HSE06": 27, "DD-r²SCAN": 38, "r²SCAN": 36}, "[1 1 0], [0 1 0]": {"HSE06": 27, "DD-r²SCAN": 33, "r²SCAN": 30}}}}], "levels": [{"transition": "(+3/+2)", "above_the_valence_band_eV": {"HSE06": 1.75, "DD-r²SCAN": 2.2, "r²SCAN": 1.03}, "growth_of_its_distance_from_the_valence_band_meV_per_GPa": {"HSE06": -37, "DD-r²SCAN": -36, "r²SCAN": -35}, "growth_of_its_distance_from_the_conduction_band_meV_per_GPa": {"HSE06": 42, "DD-r²SCAN": 39, "r²SCAN": 37}}, {"transition": "(+2/0)", "above_the_valence_band_eV": {"HSE06": 2.05, "DD-r²SCAN": 2.42, "r²SCAN": 1.27}, "growth_of_its_distance_from_the_valence_band_meV_per_GPa": {"HSE06": -3, "DD-r²SCAN": -3, "r²SCAN": -6}, "growth_of_its_distance_from_the_conduction_band_meV_per_GPa": {"HSE06": 8, "DD-r²SCAN": 6, "r²SCAN": 7}}], "agreement_of_the_methods": "Each of the defect's volumes and slopes has 3 methods. Of the 20 that aren't close to zero, they differ on the sign of 1 (the volume of the charge +2), and their range is a median 29% of the largest size. They agree on the order of the charges' volumes.", "series_in_HSE06": {"hydrostatic_pressure": {"volume_change_%": [-1.5, 0.0, 1.5], "pressure_GPa": [1.81, 0.0, -1.7], "band_gap_eV": [5.284, 5.28, 5.272], "charge_+3": {"change_in_formation_energy_meV": [73, 0, -91], "the_same_at_the_conduction_band_meV": [87, 0, -114], "mean_distance_from_Ge_to_its_3_nearest_O_Å": [1.758, 1.76, 1.761], "mean_distance_from_N_to_its_1_nearest_O_Å": [1.335, 1.336, 1.336]}, "charge_+2": {"change_in_formation_energy_meV": [8, 0, -24], "the_same_at_the_conduction_band_meV": [16, 0, -40], "mean_distance_from_Ge_to_its_3_nearest_O_Å": [1.785, 1.787, 1.789], "mean_distance_from_N_to_its_1_nearest_O_Å": [1.486, 1.488, 1.49]}, "charge_0": {"change_in_formation_energy_meV": [-10, 0, -10], "mean_distance_from_Ge_to_its_1_nearest_N_Å": [1.785, 1.788, 1.791], "mean_distance_from_N_to_its_1_nearest_Ge_Å": [1.785, 1.788, 1.791]}, "(+3/+2)_above_the_valence_band_eV": [1.688, 1.753, 1.82], "(+2/0)_above_the_valence_band_eV": [2.038, 2.046, 2.053]}, "biaxial_strain_on_(0 0 1)": {"strain_%": [-2.0, -1.0, 0.0, 1.0, 2.0], "stress_GPa": [-5.24, -2.52, 0.0, 2.3, 4.39], "volume_change_per_unit_strain": 0.79, "band_gap_eV": [5.377, 5.353, 5.28, 5.163, 5.05], "rise_of_the_valence_top_beyond_its_mean_slope_meV": [62, 15, 0, 29, 56], "charge_+3": {"change_in_formation_energy_meV": [-69, -58, 0, 142, 224], "the_same_at_the_conduction_band_meV": [223, 162, 0, -208, -465], "mean_distance_from_Ge_to_its_3_nearest_O_Å": [1.751, 1.756, 1.76, 1.763, 1.765], "mean_distance_from_N_to_its_1_nearest_O_Å": [1.338, 1.337, 1.336, 1.334, 1.332]}, "charge_+2": {"change_in_formation_energy_meV": [-232, -125, 0, 165, 276], "the_same_at_the_conduction_band_meV": [-37, 22, 0, -68, -183], "mean_distance_from_Ge_to_its_3_nearest_O_Å": [1.779, 1.783, 1.787, 1.79, 1.791], "mean_distance_from_N_to_its_1_nearest_O_Å": [1.487, 1.488, 1.488, 1.487, 1.486]}, "charge_0": {"change_in_formation_energy_meV": [-389, -177, 0, 137, 229], "mean_distance_from_Ge_to_its_1_nearest_N_Å": [1.773, 1.78, 1.788, 1.795, 1.801], "mean_distance_from_N_to_its_1_nearest_Ge_Å": [1.773, 1.78, 1.788, 1.795, 1.801]}, "(+3/+2)_above_the_valence_band_eV": [1.591, 1.687, 1.753, 1.777, 1.805], "(+2/0)_above_the_valence_band_eV": [1.967, 2.02, 2.046, 2.032, 2.023]}, "uniaxial_stress_along_[1 0 0]_unless_another_is_named": {"strain_%": [-1.0, 0.0, 1.0], "stress_GPa": [-0.83, 0.0, 0.81], "volume_change_per_unit_strain": 0.13, "band_gap_eV": [5.257, 5.28, 5.249], "rise_of_the_valence_top_beyond_its_mean_slope_meV": [35, 0, 14], "charge_+3": {"direction": ["[1 1 0]", null, "[1 0 0]"], "change_in_formation_energy_meV": [28, 0, -35], "the_same_at_the_conduction_band_meV": [-40, 0, -127], "mean_distance_from_Ge_to_its_3_nearest_O_Å": [1.758, 1.76, 1.76], "mean_distance_from_N_to_its_1_nearest_O_Å": [1.336, 1.336, 1.334]}, "charge_+2": {"direction": ["[1 1 0]", null, "[1 0 0]"], "change_in_formation_energy_meV": [-16, 0, -46], "the_same_at_the_conduction_band_meV": [-61, 0, -107], "mean_distance_from_Ge_to_its_3_nearest_O_Å": [1.785, 1.787, 1.787], "mean_distance_from_N_to_its_1_nearest_O_Å": [1.487, 1.488, 1.486]}, "charge_0": {"change_in_formation_energy_meV": [-31, 0, 22], "mean_distance_from_Ge_to_its_1_nearest_N_Å": [1.788, 1.788, 1.788], "mean_distance_from_N_to_its_1_nearest_Ge_Å": [1.788, 1.788, 1.788]}, "(+3/+2)_above_the_valence_band_eV": [1.709, 1.753, 1.743], "(+2/0)_above_the_valence_band_eV": [2.039, 2.046, 2.081]}}, "run_times": ["HSE06 relaxation and search for lower states of the perfect supercell, in the DFT code (120 atoms): 48 s on one H200.", "HSE06 relaxation and search for lower states, in the DFT code, 3 runs (120 atoms): 32 to 38 s each on one H100.", "HSE06 relaxations and searches for lower states under strain of the perfect supercell, in the DFT code, 4 runs (120 atoms): 49 to 87 s each on one H200.", "HSE06 relaxations and searches for lower states under strain, in the DFT code, 3 runs (120 atoms): 204 to 219 s each on one H100.", "DD-r²SCAN relaxation and search for lower states of the perfect supercell, in the DFT code (120 atoms): 39 s on one H200.", "DD-r²SCAN relaxation and search for lower states, in the DFT code, 3 runs (120 atoms): 41 to 48 s each on one H100.", "r²SCAN relaxation and search for lower states of the perfect supercell, in the DFT code (120 atoms): 177 s on 8 vCPUs (AMD EPYC).", "r²SCAN relaxation and search for lower states, in the DFT code, 3 runs (120 atoms): 287 to 1,183 s each on 8 vCPUs (Intel Xeon)."]}